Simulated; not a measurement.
{"formula": "NbAsO4", "space_group": "Pnna", "property": "orbital make-up of the electronic states", "method": {"name": "r²SCAN, with Löwdin's projections of the states", "program": "our DFT code", "known_error": "In our tests on 61 crystals, our DFT code and VASP agreed within 0.05 eV on a centre and 1 point on a share nine times in ten, but another choice of orbitals often changes a share by 10 to 60% of itself, and typically moves a centre by 0.1 eV, or by 0.3 for an early metal's d and 0.7 for a metal's p."}, "notes": ["Our DFT code projects the states on free atoms' orbitals, made orthogonal by Löwdin's method, and our own script averages over energy, so counts and shares are approximate.", "A shell's centre is the mean energy of the middle 80% of its filled states, over all its element's atoms, and its marks are the means around their 10% and 90% points. Its count includes its share of the bonds, so a formally empty shell has one too.", "What a shell has below the lowest energy that is counted, as in the 2s bands of N, O and F, is left out, so its count can be short.", "Energies are from the valence-band top, and states are counted down to −12 eV, or −17 for As 4s. A shell may have gaps between its marks, so its centre is a mean and needn't be a level. Weight in a distant band can pull a mark far out, and the centre too.", "The shares of the highest filled and the lowest empty state are means over any states that are degenerate with them. Those within 0.3 eV can differ, since a flatter band nearby can outweigh that state.", "The rest of the states lies in shells that aren't named, such as most elements' outer s, or in no orbital, as between the atoms. Most metals' empty p shells aren't projected on, so their neighbours' counts and shares take in part of that weight.", "The remaining notes are on the crystal's structure and ground state.", "The gap in r²SCAN is typically 20 to 30% too narrow, by our tests."], "structure": {"cell": {"a": 5.462, "b": 11.742, "c": 5.029}, "sites": [["Nb", "4d", 0.139, 0.25, 0.25], ["As", "4c", 0.25, 0, 0.6487], ["O", "8e", 0.0874, 0.0899, 0.4161], ["O", "8e", 0.1486, 0.7002, 0.5083]], "relaxed_in": "r²SCAN", "starting_structure": "a guess, made by putting other elements into another crystal's structure, and relaxing or resizing it with learned potentials"}, "values": {"filled_shells": {"Nb 4d": {"electrons_per_atom": 2.5, "centre_eV": -3.79, "lower_mark_eV": -5.8, "upper_mark_eV": -1.8}, "As 4s": {"electrons_per_atom": 1.5, "centre_eV": -7.22, "lower_mark_eV": -10.7, "upper_mark_eV": -0.6}, "As 4p": {"electrons_per_atom": 1.6, "centre_eV": -4.08, "lower_mark_eV": -6.3, "upper_mark_eV": -0.7}, "O 2p": {"electrons_per_atom": 4.9, "centre_eV": -2.9, "lower_mark_eV": -6.1, "upper_mark_eV": -0.9}}, "shares_within_0.3_eV_of_the_valence_band_top_percent": {"O 2p": 73, "As 4s": 12, "As 4p": 11, "Nb 4d": 2, "the rest": 2}, "shares_within_0.3_eV_of_the_conduction_band_bottom_percent": {"Nb 4d": 81, "O 2p": 9, "As 4p": 7, "the rest": 3}, "shares_of_the_highest_filled_state_percent": {"O 2p": 75, "As 4s": 12, "As 4p": 10, "Nb 4d": 2, "the rest": 1}, "shares_of_the_lowest_empty_state_percent": {"Nb 4d": 83, "As 4p": 8, "O 2p": 6, "As 4s": 1, "the rest": 3}}, "ground_state": {"method": "r²SCAN", "program": "our DFT code", "energy_above_hull_meV_per_atom": 52, "magnetic_order": "none"}, "notes_on_the_results": {"notes": ["The remaining notes are on the crystal's structure and ground state.", "Another structure of this formula, one built by analogy with a form of BiNbO₄, in space group P-1, lies 33 meV per atom below the crystal."]}, "run_times": {"this_property": ["Our DFT code, r²SCAN single point with density of states (24 atoms, 75 k-points, 550-point k-mesh for the density of states): 30 s on 16 vCPUs (AMD EPYC)."]}}